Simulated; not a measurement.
{"series": "Interstitial He at the 1/2⟨110⟩ 60° dislocation in fcc elements", "what_changes": "the host", "about": "These values are gathered from the members' own records, and the series may have further members that aren't given here. A pair of members is compared in the methods that have both. The methods disagree on it if two put it in opposite orders, each by more than any stated margin, and it's otherwise too close to tell if one is within that margin. Signs are counted likewise. A percentage is null where the mean size is within the margin. Agreement between methods doesn't show that they're right.", "quantities": [{"quantity": "the binding energy at the best place found, in eV (positive for attraction)", "methods_and_checks": ["Plane-wave PAW DFT, on periodic arrays of dislocations 1 to 4 nm apart. PBEsol relaxed the structures, or RPBE those of Fe, Co and Ni, and the other methods are single points. This kind of calculation narrowly missed its check against measurements. r²SCAN gave 9 of 13 bindings within a factor of 1.5 (median error 18%), while H in Al, N in Fe, O in Ta and Ag in Al were 36 to 70% too weak. Differences between like cases had 13 of 16 signs right, but a median error of 53%, where 50% was allowed. That covers only the hosts Al, Fe, Ni, Cu, Ag, Ta and W."], "members": [{"member": "Al"}, {"member": "Cu", "PBEsol": 0.9}, {"member": "Rh"}, {"member": "Ir"}, {"member": "Pt"}, {"member": "Au"}]}]}